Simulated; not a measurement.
{"formula": "Sc8Ni2Ir", "space_group": "C2/m", "property": "orbital make-up of the electronic states", "method": {"name": "r²SCAN, with Löwdin's projections of the states", "program": "our DFT code", "known_error": "In our tests on 61 crystals, our DFT code and VASP agreed within 0.05 eV on a centre and 1 point on a share nine times in ten, but another choice of orbitals often changes a share by 10 to 60% of itself, and typically moves a centre by 0.1 eV, or by 0.3 for an early metal's d and 0.7 for a metal's p."}, "notes": ["Our DFT code projects the states on free atoms' orbitals, made orthogonal by Löwdin's method, and our own script averages over energy, so counts and shares are approximate.", "A shell's centre is the mean energy of the middle 80% of its filled states, over all its element's atoms, and its marks are the means around their 10% and 90% points. Its count includes its share of the bonds, so a formally empty shell has one too.", "Energies are from the Fermi level, and states are counted down to −12 eV, or −17 for Sc 3d. A shell may have gaps between its marks, so its centre is a mean and needn't be a level. Weight in a distant band can pull a mark far out, and the centre too.", "Densities of states are of both spins, and are converged to about 5%, except beside narrow peaks and in dips. Those at the Fermi level are averaged over about 0.1 eV, so beside a steep edge they take in its tail.", "The rest of the states lies in shells that aren't named, such as most elements' outer s, or in no orbital, as between the atoms. Most metals' empty p shells aren't projected on, so their neighbours' counts and shares take in part of that weight.", "The d shell of Sc is wide enough to take in part of the neighbours' states, so its weight in the filled states and at the Fermi level can be too high.", "These states are calculated without spin–orbit coupling, which would split Ir 5d."], "values": {"filled_shells": {"Sc 3d": {"electrons_per_atom": 1.9, "centre_eV": -1.43, "lower_mark_eV": -3.2, "upper_mark_eV": -0.2}, "Ni 3d": {"electrons_per_atom": 8.8, "centre_eV": -2.04, "lower_mark_eV": -2.4, "upper_mark_eV": -1.4}, "Ir 5d": {"electrons_per_atom": 8.1, "centre_eV": -3.02, "lower_mark_eV": -3.4, "upper_mark_eV": -2.2}}, "states_at_the_fermi_level_per_eV_per_atom": 0.77, "mean_states_per_eV_per_atom_in_ranges_from_the_fermi_level": {"−1.5 to 0 eV": 0.77, "−0.3 to 0 eV": 1.17, "0 to 0.3 eV": 0.53, "0 to 1.5 eV": 1.08}, "shares_at_the_fermi_level_percent": {"Sc 3d": 67, "Ni 3d": 7, "Ir 5d": 1, "the rest": 25}, "states_at_the_fermi_level_per_eV_per_atom_of_its_element": {"Sc 3d": 0.71, "Ni 3d": 0.31, "Ir 5d": 0.079}}, "structure": {"cell": {"a": 15.691, "b": 4.68, "c": 6.246, "beta": 109.2}, "sites": [["Sc", "4i", 0.0979, 0, 0.4514], ["Sc", "4i", 0.1719, 0, 0.9739], ["Sc", "4i", 0.3047, 0, 0.6916], ["Sc", "4i", 0.4666, 0, 0.2079], ["Ni", "4i", 0.3182, 0, 0.3063], ["Ir", "2a", 0, 0, 0]], "relaxed_in": "r²SCAN", "starting_structure": "a guess, made by putting other elements into another crystal's structure, and relaxing or resizing it with learned potentials"}, "ground_state": {"method": "r²SCAN", "program": "our DFT code", "energy_above_hull_meV_per_atom": 0, "magnetic_order": "none"}, "notes_on_the_results": {"notes": ["Within 1.5 eV of the Fermi level the density of states, per eV and atom and averaged over about 0.1 eV, is highest (2.15) at +1.20 eV. Within 1.5 eV of the Fermi level it is lowest (0.36) at −1.30 eV."]}, "run_times": {"this_property": ["Our DFT code, r²SCAN single point with density of states (11 atoms, 384 k-points, 2,475-point k-mesh for the density of states): 83 s on 16 vCPUs (AMD EPYC)."]}}